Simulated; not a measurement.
{"formula": "La3Pt7Ag2", "space_group": "R-3m", "property": "orbital make-up of the electronic states", "method": {"name": "r²SCAN, with Löwdin's projections of the states", "program": "our DFT code", "known_error": "In our tests on 61 crystals, our DFT code and VASP agreed within 0.05 eV on a centre and 1 point on a share nine times in ten, but another choice of orbitals often changes a share by 10 to 60% of itself, and typically moves a centre by 0.1 eV, or by 0.3 for an early metal's d and 0.7 for a metal's p."}, "notes": ["Our DFT code projects the states on free atoms' orbitals, made orthogonal by Löwdin's method, and our own script averages over energy, so counts and shares are approximate.", "A shell's centre is the mean energy of the middle 80% of its filled states, over all its element's atoms, and its marks are the means around their 10% and 90% points. Its count includes its share of the bonds, so a formally empty shell has one too.", "Energies are from the Fermi level, and states are counted down to −12 eV, or −17 for La 5d. A shell may have gaps between its marks, so its centre is a mean and needn't be a level. Weight in a distant band can pull a mark far out, and the centre too.", "Densities of states are of both spins, and are converged to about 5%, except beside narrow peaks and in dips. Those at the Fermi level are averaged over about 0.1 eV, so beside a steep edge they take in its tail.", "The rest of the states lies in shells that aren't named, such as most elements' outer s, or in no orbital, as between the atoms. Most metals' empty p shells aren't projected on, so their neighbours' counts and shares take in part of that weight.", "The d shell of La is wide enough to take in part of the neighbours' states, so its weight in the filled states and at the Fermi level can be too high.", "The f shell of La is empty in the free atom, so its count is mixed in from other states, and its weight in the filled states and at the Fermi level depends much on the projection.", "These states are calculated without spin–orbit coupling, which would split Pt 5d."], "values": {"filled_shells": {"La 5d": {"electrons_per_atom": 2.1, "centre_eV": -3.28, "lower_mark_eV": -6.0, "upper_mark_eV": -0.4}, "La 4f": {"electrons_per_atom": 0.2, "centre_eV": -2.52, "lower_mark_eV": -5.0, "upper_mark_eV": -0.3}, "Pt 5d": {"electrons_per_atom": 9.0, "centre_eV": -3.31, "lower_mark_eV": -5.4, "upper_mark_eV": -1.3}, "Ag 4d": {"electrons_per_atom": 9.7, "centre_eV": -5.16, "lower_mark_eV": -6.2, "upper_mark_eV": -3.2}}, "states_at_the_fermi_level_per_eV_per_atom": 0.56, "mean_states_per_eV_per_atom_in_ranges_from_the_fermi_level": {"−1.5 to 0 eV": 0.56, "−0.3 to 0 eV": 0.61, "0 to 0.3 eV": 0.38, "0 to 1.5 eV": 0.61}, "shares_at_the_fermi_level_percent": {"Pt 5d": 35, "La 5d": 25, "La 4f": 3, "Ag 4d": 2, "the rest": 34}, "states_at_the_fermi_level_per_eV_per_atom_of_its_element": {"La 5d": 0.57, "La 4f": 0.076, "Pt 5d": 0.34, "Ag 4d": 0.055}}, "structure": {"cell": {"a": 5.524, "c": 26.874}, "sites": [["La", "3a", 0, 0, 0], ["La", "6c", 0, 0, 0.139], ["Pt", "3b", 0, 0, 0.5], ["Pt", "18h", 0.165, 0.835, 0.2484], ["Ag", "6c", 0, 0, 0.3335]], "relaxed_in": "r²SCAN", "starting_structure": "a guess, made by putting other elements into a known structure and scaling its cell"}, "ground_state": {"method": "r²SCAN", "program": "our DFT code", "energy_above_hull_meV_per_atom": 60, "magnetic_order": "none"}, "notes_on_the_results": {"notes": ["Within 1.5 eV of the Fermi level the density of states, per eV and atom and averaged over about 0.1 eV, is highest (1.88) at the upper end of that range. Within 1.5 eV of the Fermi level it is lowest (0.30) at −0.95 eV."]}, "run_times": {"this_property": ["Our DFT code, r²SCAN single point with density of states (12 atoms, 8×8×8 k-mesh, 14×14×14 k-mesh for the density of states): 45 s on 16 vCPUs (AMD EPYC)."]}}